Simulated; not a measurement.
{"film": "amorphous In–Ga–Zn oxide (In:Ga:Zn = 1:4:1)", "defect": "a doubly ionised oxygen vacancy", "series": "Oxygen vacancies in whole cells of amorphous In–Ga–Zn oxides, from film to film", "method": "Plane-wave PAW DFT in our DFT code, at the one k-point (¼, ¼, ¼) and at the film's own fixed lattice. r²SCAN found the structures, with the middle of a smooth cutoff at 330 eV in the searches and then at 540 eV. HSE06, DD-PBE0 and HISS are single points at those structures, at 510 eV. DD-PBE0 has 1/ε∞ = 0.294 of exact exchange, by the film's calculated ε∞, and HISS is a double range-separated hybrid. An even number of electrons was relaxed without spin, and then tested for a lower magnetic state in r²SCAN, but not in the hybrids. \"HSE06, relaxed\" has each structure converged again in HSE06. The search alone was at the k-point (½, ½, ½). A site is named by the metals about its O in the perfect film. A vacancy's site is the O's place that is left over when all O are matched to those by the least movement. The vacancy was relaxed at every O, and again with each near O halfway into it. Further starts came from a learned potential, which relaxed nine hard shakes at every O, and annealed the 16 lowest sites for 16 ps at up to 900 K. The neutral vacancy was relaxed at every O and about the lowest ionised forms, with metals drawn together, but had no anneal of its own, which may raise the level. A neutral form counts only if it keeps its electrons, though one that gives them to the conduction band may lie lower. A minimum or a hop wasn't kept if its atoms that move over 0.5 Å (16 or more, for a neutral form) form a chain across the cell, and so join their own images. A glass can relax for good when it's disturbed. So at low or limiting minima the defect was undone and the film relaxed, and any gain of over 0.05 eV was added back there, and at each minimum that is nearer to that film than to the first. That test can miss a gain, so a low site may still owe some of its depth to one. It can also find a gain that a form hadn't taken, which puts that form too high. A vacancy's O was put back in its own place and in other holes, 24 of them for the lowest sites. Hops between those minima were then tried in rounds, the likeliest to carry the flow first, by nudged elastic bands, and each saddle was converged and relaxed down both sides. It gets the lesser of their gains, and lies no lower than either. A converged elastic band also joins its own ends, at its top, and a low one that failed to was run longer, with twice the images. A band can step over a narrow saddle or a gain, or pass through a minimum or a hop that spans the cell, and so may join its ends too low. A minimum's chain across the cell was counted from the first film. But once the search had ended, up to two refused minima of charge +2 were tested further, if they lay over 0.05 eV under the lowest and had no chain as counted from a film that had relaxed for good. Each was kept if it stayed that low after more tests for a gain, and also after allowing for its change against plain vacancies in a cell four times as large. A gain that those tests found was also added back at any kept minimum that is nearer to its film than to every earlier one. The long-range barrier is the top of the lowest way that was found from a site to its own periodic image, over the cell's lowest site, without the zero-point energy. The diffusivity D is that of one defect in equilibrium on the whole periodic network, as the mean of three axes. The search aims at the lowest way in any direction, so D is often that of one channel, which repeats from cell to cell. Rates are from harmonic transition-state theory with quantum modes and no thermal expansion, times Skodje and Truhlar's tunnelling factor for a parabolic barrier. A prefactor is one saddle's rate divided by exp(−barrier/kT), so it includes the zero-point energy, which the barrier leaves out. Every method's rate has r²SCAN's prefactor, in which any other mode within 15 cm⁻¹ of zero counts as 15. The modes are the whole cell's, at the search's settings. A site's share of the time includes its vibrations' free energy, and a rate from the lowest site counts only for that site's share. Only the sites and saddles that matter most were converged at 540 eV, and have their own hybrids and modes. The rest keep the search's energies, moved as those moved on average, though a hybrid can reorder them by a few tenths of an eV. A linear fit of ours, of the hybrids' energies to interatomic distances, then picked any further minima of charge +2 that a hybrid might put under the lowest, and up to three of those were converged too. One was passed over if it lay in another relaxed film, or if its own or a neighbour's undoing showed a gain in r²SCAN, or by that fit one of over half its depth in a hybrid. No value is the fit's. It also picked saddles to converge, where their assumed heights made a hybrid's way across seem too low or too high. A step's free energy is never taken as lower than that of either end. Where unconverged minima more than halved D in that way, the weightiest were converged too. A missed hop would make D too low, and a missed deeper site too high. A real film also has rarer and deeper sites than one cell, and other defects that trap, so fewer defects should move more slowly there. A formation energy has the Fermi level at the same method's conduction edge, with the atoms at rest, counts O from ½O₂ and H from ½H₂, and has Kumagai and Oba's correction for a charge's images, as the mean over the cell's converged structures at that charge. The level is the Fermi level at which the lowest forms that were found at the two charges tie, wherever they lie in the cell. It's counted from that edge, so one in the gap is negative. D is the vacancy's, as the net flow of O that it carries, and not a tracer's. D at the edge is for the Fermi level at the conduction edge, if the ionised vacancy freely becomes the cell's lowest neutral one, which is assumed not to move. That one's hops would raise it, and a lower neutral form would lower it. It leaves out the charge +1, and the change in vibrations between those two. In, Ga and Zn count as bonded to O within 2.65, 2.35 and 2.5 Å, and to H within 2.45, 2.2 and 2.25. A bond to O is broken or made if it passes that by 0.15 Å on both sides.", "film's_making": "The film is modelled by 8 cubic, periodic and stoichiometric cells of 174 atoms, with no surface and no hydrogen of their own. A learned potential cooled each from a melt, at 10 K/ps from 1,900 to 700 K, at no pressure. r²SCAN relaxed the cells to zero pressure, though a cube keeps a shear stress of about 1 GPa, and aged them: it put a vacancy (neutral, and +2) or a proton at each O, or a hydride beside each metal atom, relaxed, undid that and relaxed again, and kept any form that was over 0.04 eV lower with no O–O or metal–metal bond. A wider search can still find lower ones. A sputtered or ALD film isn't made so, and its structure may differ.", "known_errors": "An ionised vacancy's change fills much of so small a cell, so one cell's figures are rough. In six cells of different compositions, r²SCAN's search went on with more starts at every O, about 65% more hops and a longer anneal at 1,000 K. That found a lower way across in three, by 0.10 to 0.32 eV, and moved the barrier by 0.13 eV (root mean square; 9%) and D at 300 °C by 0.9 of a decade. In 12 cells the lowest site and the two weightiest saddles were converged again in a cell eight times as large, in r²SCAN at the lower cutoff and with no new search. The heights of 19 saddles moved by 0.27 eV (root mean square; 19% of the mean barrier), and by up to 0.8, while 5 didn't converge. None of those cells was of lowered density. A minimum that is nearer to several relaxed films than to the first takes the greatest of their gains, which may be too much. At the search's own sites every method takes r²SCAN's gain, which the lowest has in about a third of the cells. Some of a site's depth in a hybrid may be a gain of the film's that r²SCAN lacks. The remaining tests were of single hops in such films. At the full cutoff and with opposite finite differences, 12 hops' r²SCAN prefactors moved by 0.08 of a decade (root mean square; 20%), but the harmonic approximation itself wasn't tested. At the same structures, 31 r²SCAN barriers differed in VASP by 0.05 eV (root mean square; 6%). Against the RPA at the same structures, 36 barriers of defects with H were on average 12% lower in r²SCAN, and 7 to 8% in HSE06 and DD-PBE0, while HISS's scattered by 12%. For 24 of bare vacancies, the root mean square difference was 5% in HSE06 and DD-PBE0, 10% in r²SCAN and 14% in HISS.", "lab_check": "We found no measured barrier or rate that is known to be this defect's, so these values are unchecked. Models of films' anneals and transistors' drift that were built on like calculations have missed their tests against measurements.", "cell": {"name": "cell 3", "atoms": "In12 Ga48 Zn12 O102", "side_Å": 12.95, "film's_density_g/cm³": 5.53, "defects_per_cm³": "5e+20"}, "search": "795 relaxations and 630 tried hops gave 584 minima and 332 saddles that were kept. Of those, 7 sites and 12 tops were converged at 540 eV and kept, which in r²SCAN at 300 °C have 97% of the defect's time and 93% of the resistance. The main ones are given.", "lowest_sites": [{"site": "O 111 (Ga2Zn)", "film's_change": {"furthest_move": "O by 1.53 Å", "move_over_0.5_Å": "13 O, 4 Ga and 3 Zn", "bonds_broken": "3 In–O, 8 Ga–O and 2 Zn–O", "bonds_made": "2 In–O, 10 Ga–O and 4 Zn–O"}, "over_the_lowest_eV": {"r²SCAN": 0.0, "HSE06": 0.0, "DD-PBE0": 0.0, "HISS": 0.0, "HSE06, relaxed": 0.0}, "share_of_the_defect's_time_in_r²SCAN": {"100 °C": "46%", "400 °C": "33%"}}, {"site": "O 111 (Ga2Zn)", "film's_change": {"furthest_move": "O by 1.56 Å", "move_over_0.5_Å": "13 O, 4 Ga and 2 Zn", "bonds_broken": "3 In–O, 8 Ga–O and 1 Zn–O", "bonds_made": "2 In–O, 10 Ga–O and 3 Zn–O"}, "over_the_lowest_eV": {"r²SCAN": 0.0, "HSE06": 0.01, "DD-PBE0": 0.01, "HISS": 0.01, "HSE06, relaxed": 0.0}, "share_of_the_defect's_time_in_r²SCAN": {"100 °C": "52%", "400 °C": "40%"}}], "lowest_way_across_in_r²SCAN": {"steps": 16, "sites": "O 147 (InGa2Zn), O 134 (InGaZn), O 96 (Ga3Zn), O 156 (Ga3), O 168 (InGa2), O 81 (InGa3), O 120 (InGa2), O 173 (Ga3), O 120 (InGa2), O 162 (Ga3), O 147 (InGa2Zn)"}, "limiting_steps": [{"step": "O moves into the vacancy", "top": "a saddle", "sites": ["InGa3", "In2GaZn"], "O_moves_Å": 1.6, "film's_change": {"furthest_move": "O by 1.60 Å", "move_over_0.5_Å": "3 O, 1 Zn and 1 Ga", "bonds_broken": "2 In–O, 2 Ga–O and 1 Zn–O", "bonds_made": "1 In–O, 3 Ga–O and 1 Zn–O"}, "moving_O's_metals": "Zn at 1.85 Å (4 O), In at 2.05 Å (4 O), Ga at 2.24 Å (5 O)", "atoms_within_3.5_Å_of_the_moving_O_xyz": "O 0.00 0.00 0.00; Zn -0.83 1.50 -0.70; In 1.80 -0.53 0.84; Ga -0.82 -2.02 -0.55; Ga -1.26 -0.21 2.01; O -0.67 -1.85 1.37; O -1.55 -1.18 -2.14; O -2.66 0.55 1.06; O 0.99 1.86 -2.06; O 2.81 -0.18 -0.90; O -0.04 0.97 2.82; Ga 1.96 0.37 -2.45; O 0.76 -3.04 -0.64; O -1.18 2.94 0.80; O 2.42 1.33 1.75; In 0.87 2.79 1.48; O -1.90 1.79 -2.20", "imaginary_wavenumber_cm⁻¹": 134, "over_the_lowest_site_eV": {"r²SCAN": 1.63, "HSE06": 1.77, "DD-PBE0": 1.86, "HISS": 2.04, "HSE06, relaxed": 1.76}, "prefactor_from_r²SCAN's_lowest_site_THz": {"100 °C": 4400.0, "200 °C": 3600.0, "300 °C": 3200.0, "400 °C": 3000.0}, "share_of_the_network's_resistance_in_r²SCAN": {"100 °C": "84%", "400 °C": "68%"}}, {"step": "the film rearranges about the defect", "top": "a saddle", "sites": ["InGa3"], "O_moves_Å": 1.76, "film's_change": {"furthest_move": "O by 1.76 Å", "move_over_0.5_Å": "2 O", "bonds_broken": "1 In–O and 2 Ga–O", "bonds_made": "1 In–O, 4 Ga–O and 1 Zn–O"}, "moving_O's_metals": "Zn at 1.82 Å (4 O), Ga at 2.00 Å (5 O), In at 2.03 Å (4 O)", "atoms_within_3.5_Å_of_the_moving_O_xyz": "O 0.00 0.00 0.00; Zn -0.94 1.10 -1.11; Ga -0.92 -1.75 -0.32; In 1.77 -0.24 0.97; O -0.90 -1.55 1.63; O -1.59 -0.76 -1.99; Ga -1.56 0.05 2.26; O 2.74 0.35 -0.72; O 0.58 -2.86 -0.47; O 0.71 2.06 -2.02; Ga 1.88 0.70 -2.35; O -2.82 0.84 1.19; O -0.29 1.24 2.92; O 2.19 1.59 2.01; In 0.63 3.05 1.57", "imaginary_wavenumber_cm⁻¹": 62, "over_the_lowest_site_eV": {"r²SCAN": 1.64, "HSE06": 1.69, "DD-PBE0": 1.74, "HISS": 1.84, "HSE06, relaxed": 1.67}, "prefactor_from_r²SCAN's_lowest_site_THz": {"100 °C": 420.0, "200 °C": 420.0, "300 °C": 420.0, "400 °C": 420.0}, "share_of_the_network's_resistance_in_r²SCAN": {"100 °C": "9%", "400 °C": "10%"}}, {"step": "the film rearranges about the defect", "top": "a saddle", "sites": ["Ga3", "InGa2Zn"], "O_moves_Å": 1.24, "film's_change": {"furthest_move": "O by 1.24 Å", "move_over_0.5_Å": "4 O, 1 Zn and 1 In", "bonds_broken": "2 In–O, 1 Ga–O and 1 Zn–O", "bonds_made": "1 In–O and 1 Zn–O"}, "moving_O's_metals": "Ga at 1.83 Å (4 O), In at 2.10 Å (5 O)", "atoms_within_3.5_Å_of_the_moving_O_xyz": "O 0.00 0.00 0.00; Ga 0.26 1.46 -1.08; In 1.32 -0.50 1.55; Ga -2.01 -1.68 -1.25; O 0.90 1.37 2.46; Zn 1.51 -2.23 -1.25; O -1.26 -0.61 -2.64; O 2.03 1.45 -1.74; Zn -1.91 -1.29 2.03; O 0.67 3.00 -0.15; O -0.37 -2.74 -1.47; O -0.04 -1.68 2.67; O 2.42 -1.98 0.44; Ga -0.86 1.85 2.47; O -1.14 2.01 -2.21; O -3.11 -0.12 -0.89; O -2.12 -2.43 0.47; Zn -2.89 1.75 0.25; O -2.10 0.52 2.74", "imaginary_wavenumber_cm⁻¹": 64, "over_the_lowest_site_eV": {"r²SCAN": 1.53, "HSE06": 1.44, "DD-PBE0": 1.43, "HISS": 1.41, "HSE06, relaxed": 1.43}, "prefactor_from_r²SCAN's_lowest_site_THz": {"100 °C": 3.7, "200 °C": 4.5, "300 °C": 5.0, "400 °C": 5.3}, "share_of_the_network's_resistance_in_r²SCAN": {"100 °C": "2%", "400 °C": "1%"}, "sets_the_barrier_in": ["r²SCAN"]}, {"step": "the film rearranges about the defect", "top": "a saddle", "sites": ["InGa2"], "O_moves_Å": 1.08, "film's_change": {"furthest_move": "O by 1.22 Å", "move_over_0.5_Å": "2 O and 1 Ga", "bonds_broken": "2 Ga–O", "bonds_made": "3 Ga–O"}, "moving_O's_metals": "Ga at 1.77 Å (4 O), Ga at 1.86 Å (5 O)", "atoms_within_3.5_Å_of_the_moving_O_xyz": "O 0.00 0.00 0.00; Ga -0.57 -0.83 -1.46; Ga 0.35 0.72 1.68; Ga -2.11 -0.65 1.68; O 0.99 -0.84 -2.46; O 0.61 2.53 1.06; Ga 2.00 0.65 -1.87; O -1.38 -2.23 1.21; O -1.40 0.92 2.35; O 0.47 -0.99 2.70; O -1.72 0.33 -2.49; O 3.14 -0.23 -0.58; O -1.32 -2.48 -1.76; O -2.09 2.61 -0.09; O 0.79 1.94 -2.70; O 2.04 1.18 2.58", "imaginary_wavenumber_cm⁻¹": 129, "over_the_lowest_site_eV": {"r²SCAN": 1.4, "HSE06": 1.45, "DD-PBE0": 1.49, "HISS": 1.54, "HSE06, relaxed": 1.45}, "prefactor_from_r²SCAN's_lowest_site_THz": {"100 °C": 15.0, "200 °C": 14.0, "300 °C": 14.0, "400 °C": 13.0}, "share_of_the_network's_resistance_in_r²SCAN": {"100 °C": "0%", "400 °C": "0%"}, "sets_the_barrier_in": ["HSE06", "DD-PBE0", "HSE06, relaxed"]}, {"step": "the film rearranges about the defect", "top": "a saddle", "sites": ["InGa2"], "O_moves_Å": 0.64, "film's_change": {"furthest_move": "Ga by 1.08 Å", "move_over_0.5_Å": "1 Ga and 1 O", "bonds_broken": "2 Ga–O", "bonds_made": "2 Ga–O"}, "moving_O's_metals": "Ga at 1.91 Å (4 O), Ga at 2.05 Å (4 O), In at 2.30 Å (6 O)", "atoms_within_3.5_Å_of_the_moving_O_xyz": "O 0.00 0.00 0.00; Ga -0.09 1.49 1.19; Ga 2.03 -0.26 -0.19; In -0.76 -1.62 1.44; Ga -1.86 0.38 -1.54; O -0.79 0.29 2.45; O 1.99 1.25 -1.37; O 1.81 -2.01 -0.82; O -1.19 2.08 -1.52; O -2.20 -2.03 -0.28; O 2.56 -0.11 1.62; Ga 0.54 2.17 -2.07; O 1.45 2.48 1.37; O -1.21 2.94 1.21; O -1.43 -0.53 -3.05; O -3.39 0.31 -0.50", "imaginary_wavenumber_cm⁻¹": 138, "over_the_lowest_site_eV": {"r²SCAN": 1.18, "HSE06": 1.32, "DD-PBE0": 1.41, "HISS": 1.58, "HSE06, relaxed": 1.32}, "prefactor_from_r²SCAN's_lowest_site_THz": {"100 °C": 670.0, "200 °C": 540.0, "300 °C": 480.0, "400 °C": 450.0}, "share_of_the_network's_resistance_in_r²SCAN": {"100 °C": "0%", "400 °C": "0%"}, "sets_the_barrier_in": ["HISS"]}], "long-range_barrier_eV": {"r²SCAN": 1.53, "HSE06": 1.45, "DD-PBE0": 1.49, "HISS": 1.58, "HSE06, relaxed": 1.45}, "its_range_across_methods": {"eV": 0.14, "percent_of_their_mean": 9}, "that_barrier_plus_the_lowest_site's_formation_energy_eV": {"r²SCAN": 4.26, "HSE06": 4.4, "DD-PBE0": 5.43, "HISS": 5.52, "HSE06, relaxed": 4.45}, "plainly_relaxed_vacancies_over_the_lowest_site_in_r²SCAN_eV": {"least": 0.23, "median": 1.7}, "level_(+2/0)_between_the_lowest_forms,_from_the_conduction_edge_eV": {"r²SCAN": 0.06, "HSE06": -0.15, "DD-PBE0": -0.6, "HISS": -0.44, "HSE06, relaxed": -0.17}, "diffusivity": {"100 °C": {"log10_of_D_in_cm²/s": {"r²SCAN": -20.9, "HSE06": -21.4, "DD-PBE0": -21.6, "HSE06, relaxed": -21.4}, "range_in_decades": 1.3, "log10_of_D_at_the_edge": {"r²SCAN": -20.9, "HSE06": -25.1, "DD-PBE0": -37.5, "HISS": -33.7, "HSE06, relaxed": -25.7}}, "200 °C": {"log10_of_D_in_cm²/s": {"HSE06": -17.1, "DD-PBE0": -17.3, "HISS": -17.9, "HSE06, relaxed": -17.0}, "range_in_decades": 1.5, "log10_of_D_at_the_edge": {"HSE06": -19.9, "DD-PBE0": -29.8, "HISS": -26.8, "HSE06, relaxed": -20.4}}, "300 °C": {"log10_of_D_in_cm²/s": {"HSE06": -14.2, "DD-PBE0": -14.5, "HISS": -15.0, "HSE06, relaxed": -14.1}, "range_in_decades": 1.5}, "400 °C": {"log10_of_D_in_cm²/s": {"r²SCAN": -11.5, "HSE06": -12.1, "DD-PBE0": -12.5, "HISS": -13.0, "HSE06, relaxed": -12.1}, "range_in_decades": 1.5, "log10_of_D_at_the_edge": {"r²SCAN": -11.5, "HSE06": -13.9, "DD-PBE0": -21.0, "HISS": -19.0, "HSE06, relaxed": -14.2}}}, "Arrhenius_fit_of_D": {"activation_energy_eV": {"r²SCAN": 1.57, "HSE06": 1.54, "DD-PBE0": 1.52, "HISS": 1.54, "HSE06, relaxed": 1.54}, "log10_of_D0_in_cm²/s": {"r²SCAN": 0.3, "HSE06": -0.6, "DD-PBE0": -1.1, "HISS": -1.4, "HSE06, relaxed": -0.5}}, "notes": ["The defect was undone at 52 minima of charge +2, and the film gained under 0.05 eV at each.", "At 1 of the converged sites and tops the run in relaxed HSE06 failed or moved away, so the HSE06 single point stands in, plus the others' mean change on relaxing."], "run_times": ["rough r²SCAN relaxations of a search, in our DFT code, 200 runs (174 atoms): 64 to 2,009 s each on 4 vCPUs (AMD EPYC, Intel Xeon).", "rough r²SCAN searches for saddles, from guesses or nudged elastic bands, with their descents, in our DFT code, 405 runs (173 atoms): 136 to 7,275 s each on 4 vCPUs (AMD EPYC, Intel Xeon).", "rough r²SCAN searches for saddles, from guesses or nudged elastic bands, with their descents, in our DFT code, 45 runs (173 atoms): 31 to 128 s each on one H200.", "rough r²SCAN relaxations of a search, in our DFT code, 8 runs (174 atoms): 8 to 18 s each on one H200.", "rough r²SCAN nudged elastic bands with twice the images, and their saddles and descents, in our DFT code, 2 runs (173 atoms): 774 to 1,396 s each on 8 vCPUs (AMD EPYC).", "r²SCAN relaxation and single point, in our DFT code, 8 runs (173 atoms): 195 to 817 s each on 8 vCPUs (AMD EPYC, Intel Xeon).", "single points in HSE06, DD-PBE0, HISS, with the search for lower states, in our DFT code, 19 runs (173 atoms): 42 to 52 s each on one H100.", "HSE06 relaxation and single point, in our DFT code, 8 runs (173 atoms): 23 to 31 s each on one H100.", "the whole cell's rough r²SCAN force constants, by finite differences, in our DFT code, 18 runs (173 atoms): 129 to 182 s each on one H100.", "r²SCAN saddle search and single point, in our DFT code, 11 runs (173 atoms): 190 to 895 s each on 8 vCPUs (AMD EPYC, Intel Xeon).", "HSE06 saddle search and single point, in our DFT code, 10 runs (173 atoms): 29 to 42 s each on one H100.", "the molecule O₂ in each method, in our DFT code (2 atoms): 68 s on one H200."]}